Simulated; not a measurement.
{"property": "local vibrational modes of a defect", "host": "α-Al₂O₃", "formula": "Al2O3", "defect": "Cl on a site of O paired with an interstitial H", "symbol": "Cl_O–H_i", "charge": "0", "space_group_of_the_host": "R-3c", "series": ["Local modes of an interstitial H paired with another defect, in α-Al₂O₃", "Local modes of Cl_O–H_i in α-Al₂O₃, by charge", "Local modes of Cl_O–H_i(0) across hosts"], "method": "Every value is calculated by DFT, and not measured, in the plane-wave PAW program VASP 6.6.1, and is in the meta-GGA r²SCAN unless it's under another method's name. The cell has 190 sites, on the lattice of r²SCAN in our DFT code, with one mean-value k-point, a cutoff of 500 eV and the PAW files Al, Cl_GW, H_GW and O_GW_new. Each run began with a rough one in PBEsol. The form and spin that it starts from were the lowest at this charge in HSE06, in a search of many sites, shapes and spins in our DFT code, on an earlier build, in which this charge is stable for some Fermi levels. That leaves out states whose carrier spreads into the host's bands. Such a search misses a lower form in about 4% of cases. r²SCAN relaxed that start, and moved the light atom (H#1) by ±0.02 Å along three axes. The other force constants began as the perfect supercell's in r²SCAN, with guessed springs for new bonds. Those that a local mode needs were then calculated, by further moves along it, until at least 95% of it lay along calculated moves. That analysis is by our own code. To compare methods, r²SCAN, the screened hybrid HSE06 and the GGAs PBEsol and RPBE were each set to relax the defect in a cell of 80 sites with one k-point, and to move it there along the highest of those modes, up to three (only the highest of a degenerate set), allowing for a small change in their shape. All keep that one lattice. Each method's own would change its values. A stretch's anharmonic levels solve Schrödinger's equation on r²SCAN's curve along that mode alone. That leaves out its coupling to bends, rotation and the neighbours' own motion, which matters most for H between two atoms or in a strong hydrogen bond. There is no dispersion term, spin–orbit coupling, temperature or zero-point expansion of the lattice.", "lab_check": "For modes of H, r²SCAN passed a check against 43 measured lines, mostly stretches, in Si, Ge, III–V and II–VI compounds and oxides. Taking the anharmonic fundamental where one is given, it was 3.3% off on average and 12% at worst, and its changes between defects in one host were 15% off, with the right sign in all 61 that were over 3%. Ten of those stretches have only a harmonic value, which was 5% too high on average. With the same anharmonic shifts, HSE06 was about 4% off (mostly too high), PBEsol 6% (mostly too low) and RPBE 3%. Over both H and heavier atoms, 45 isotope shifts were 4.6% off. Most of the measured lines were read in abstracts, reviews and tables, and no mode in a gap of the host's bands was among them.", "known_error": "Most defects' modes in such crystals differ by under 3% between this cell and a smaller one. But among those for which the smaller was given up, as here, they differed by up to 15%, and no cell larger than this one was tried. Harder PAW files at 950 eV changed 115 defects' modes by 0.5% on average and 7% at most. Moving every atom changed three defects' by at most 0.2%. A mode near a band's edge can count as local in one cell and not in another, and one can be missed if it's weakly localised, above all in a gap, or if it lies mostly on a displaced neighbour. Under 1,000 cm⁻¹ HSE06's values, which come from its forces, are now and then rough. ", "definitions": "A local mode here lies outside the perfect crystal's phonon bands (over 1% above their top, or in a gap and 2.5% clear of them), and has at least 30% of its kinetic energy on the light atoms and their neighbours. The defect's other atoms may have modes of their own, which are given apart, and only where they were calculated and lie over 2% above the bands. The point group is that of the atoms within about 3 Å of the defect, to 0.05 Å. Modes that it makes degenerate are given as one, at their mean, since the cell's shape and its k-points can split them, and can lower the point group too. Wavenumbers are harmonic unless they're called anharmonic, and are for each element's commonest isotope. Whether a mode shows in infrared absorption or Raman scattering isn't calculated. A light atom's force constants and own wavenumbers are with every other atom held, along its three principal axes, and aren't lines of a spectrum. Its quartiles are those of the wavenumbers among which its kinetic energy along that axis is shared once all atoms move. Inside the host's bands these are rough, since they rest mostly on the perfect crystal's force constants, and are no sharp lines. A small v is a vacancy.", "notes": ["A smaller cell, of 80 sites, was tried first and given up. A light atom's bond came out 0.6% off the search's."], "structure_in_r²SCAN": {"shape": "One H lies between the sites, with 2 Al at 1.54 to 1.64 Å. One Cl lies on a 4-fold site of O, with 4 Al at 2.14 to 2.38 Å and 7 O at 2.64 to 2.76 Å. Those two atoms are 3.64 Å apart.", "point_group": "C1", "atoms_Å": {"H#1": "0.000 0.000 0.000", "Al#2": "-0.003 -0.046 1.540", "Al#3": "0.025 0.010 -1.635", "Cl#4": "-0.743 1.386 3.286"}, "largest_force_left_eV/Å": 0.003}, "electrons_in_r²SCAN": {"net_spin_μB": 0, "least_gap_within_one_spin_at_the_k_point_eV": 5.13, "energies_of_other_net_spins_above_it_unrelaxed_with_80_sites_and_one_k_point_eV": {"2 μB": 6.17}}, "top_of_the_host's_phonon_bands_in_r²SCAN": "877 cm⁻¹, from the force constants of a perfect cell of 190 sites. Those lack the long-range field of the longest longitudinal optical waves, which may lie higher, or in a gap. Without that field a gap among the optical bands can also close, and a mode in it then isn't listed.", "local_modes": [{"r²SCAN_wavenumber_cm⁻¹": 2540, "degeneracy": 1, "lies": "190% above the host's phonon bands", "motion": "H#1 moves to and fro between Al#2 and Al#3, lengthening one distance as it shortens the other: an asymmetric stretch.", "shares_of_its_kinetic_energy": {"H#1": 0.98}, "moves_for_a_longest_of_1": {"H#1": "0.00 0.01 -1.00"}, "changes_of_bonds_with_those_moves": {"H#1–Al#2": 1.02, "H#1–Al#3": -1.01}, "direction_of_H#1's_move": "1° from the c axis", "isotopes_in_r²SCAN": [{"change": "D in place of H at H#1", "wavenumber_cm⁻¹": 1812, "shift_cm⁻¹": -727.7, "ratio_of_H's_to_D's": 1.401}], "anharmonic_in_r²SCAN": {"fundamental_cm⁻¹": "not given, as the stretch pulls on the neighbours too hard for one coordinate to describe it, which makes its harmonic value rough too", "change_in_Al#2–H#1_in_Å_and_energy_in_eV": ["-0.295 1.251", "-0.147 0.275", "0.000 0.000", "0.147 0.249", "0.295 1.038", "0.442 2.581"]}, "by_method_with_80_sites_and_one_k_point_cm⁻¹": {"r²SCAN": 2506, "HSE06": 2498, "PBEsol": 2393, "RPBE": 2426}, "methods'_range_as_%_of_their_mean": 4.6}, {"r²SCAN_wavenumber_cm⁻¹": 1337, "degeneracy": 1, "lies": "52% above the host's phonon bands", "motion": "H#1 moves across its bonds to Al#2 and Al#3: a bend, or wag.", "shares_of_its_kinetic_energy": {"H#1": 0.93}, "moves_for_a_longest_of_1": {"H#1": "0.57 0.82 0.01"}, "direction_of_H#1's_move": "90° from the c axis", "isotopes_in_r²SCAN": [{"change": "D in place of H at H#1", "wavenumber_cm⁻¹": 983, "shift_cm⁻¹": -353.4, "ratio_of_H's_to_D's": 1.359}], "by_method_with_80_sites_and_one_k_point_cm⁻¹": {"r²SCAN": 1351, "HSE06": 1317, "PBEsol": 1264, "RPBE": 1296}, "methods'_range_as_%_of_their_mean": 6.7}, {"r²SCAN_wavenumber_cm⁻¹": 1324, "degeneracy": 1, "lies": "51% above the host's phonon bands", "motion": "H#1 moves across its bonds to Al#2 and Al#3: a bend, or wag.", "shares_of_its_kinetic_energy": {"H#1": 0.93}, "moves_for_a_longest_of_1": {"H#1": "-0.82 0.57 0.01"}, "direction_of_H#1's_move": "89° from the c axis", "isotopes_in_r²SCAN": [{"change": "D in place of H at H#1", "wavenumber_cm⁻¹": 975, "shift_cm⁻¹": -349.2, "ratio_of_H's_to_D's": 1.358}], "by_method_with_80_sites_and_one_k_point_cm⁻¹": {"r²SCAN": 1339, "HSE06": 1307, "PBEsol": 1253, "RPBE": 1284}, "methods'_range_as_%_of_their_mean": 6.6}], "light_atoms_in_r²SCAN": [{"atom": "H#1", "neighbours_Å": {"Al#2": 1.541, "Al#3": 1.635}, "angle_between_them_°": 178, "principal_axes": [{"axis": "0.00 -0.01 1.00", "force_constant_eV/Å²": 23.5, "own_wavenumber_cm⁻¹": 2519, "quartiles_cm⁻¹": [2540, 2540, 2540]}, {"axis": "0.60 0.80 0.01", "force_constant_eV/Å²": 6.21, "own_wavenumber_cm⁻¹": 1295, "quartiles_cm⁻¹": [1340, 1340, 1340]}, {"axis": "0.80 -0.60 -0.01", "force_constant_eV/Å²": 6.1, "own_wavenumber_cm⁻¹": 1282, "quartiles_cm⁻¹": [1320, 1320, 1320]}], "harmonic_zero_point_energy_saved_by_D_meV": 91}], "bonds_by_method_with_80_sites_and_one_k_point_Å": {"H#1–Al#2": {"r²SCAN": 1.549, "HSE06": 1.548, "PBEsol": 1.573, "RPBE": 1.563}}, "host_crystal": {"primitive_cell_Å": ["-4.7596 0.0000 0.0000", "2.3798 -4.1219 0.0000", "-2.3798 1.3740 4.3321"], "supercell_matrices": {"190 sites": [[-2, -3, -1], [0, 2, -1], [3, 0, -1]], "80 sites": [[-2, -2, 0], [-2, 0, 0], [0, 0, -2]]}}, "run_times": ["r²SCAN relaxation, force constants and local modes, in VASP, in the small cell (81 atoms): 1,192 s on 16 vCPUs (Intel Xeon).", "r²SCAN relaxation, force constants and local modes, in VASP, in the main cell (191 atoms): 8,498 s on 16 vCPUs (AMD EPYC).", "r²SCAN relaxation and displacements, in VASP, in the small cell (81 atoms): 888 s on 16 vCPUs (AMD EPYC).", "HSE06 relaxation and displacements, in VASP, in the small cell (81 atoms): 1,278 s on 16 vCPUs (Intel Xeon).", "PBEsol relaxation and displacements, in VASP, in the small cell (81 atoms): 298 s on 16 vCPUs (AMD EPYC).", "RPBE relaxation and displacements, in VASP, in the small cell (81 atoms): 283 s on 16 vCPUs (AMD EPYC).", "r²SCAN single point at another spin, in VASP, in the small cell (81 atoms): 137 s on 16 vCPUs (AMD EPYC)."]}